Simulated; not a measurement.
{"material": "F-43m NbFeSb(110) on Pbca ZnSb(010)", "family": "junctions of semiconductors and insulators", "design": {"substrate": "ZnSb", "film": "NbFeSb", "fit": 1}, "method": "One abrupt interface between two stoichiometric slabs in vacuum, at 0 K, with the film strained to the substrate. Indices are on the axes of each space group's standard setting. Each crystal was relaxed beforehand in r²SCAN+rVV10 in VASP. The learned potential PET-MAD ranked its faces and endings, and with D3 chose the arrangement, and but for magnetic metals and some other magnets set the film's thinning and inner displacements and each slab's far face, which DFT holds as they are. r²SCAN+rVV10 in our DFT code (PAW, 480 eV, dipole correction) relaxed up to 6 Å on each side of the interface, and the same atoms of each slab alone, for up to three pairs of endings. The values are those of the pair with the highest work of separation less the cost of its two cuts, which is the potential's less what the bare slabs gain in DFT. Band edges are those of the unstrained bulk crystals in HSE06, plus any spin–orbit shift, lined up by the atoms' potentials in each slab's middle, and followed to the interface along any field there. The spin–orbit shifts of ZnSb and NbFeSb are from r²SCAN in VASP.", "check_against_measurements": {"summary": "The valence offsets were compared with published measurements on 103 pairs, whatever face was measured, and the conduction offsets on 40, many of them derived from measured gaps. They were 0.91 and 0.93 eV off (root mean square). Half of the valence offsets were within 0.38 eV, but 19 missed by over 1 eV, and the worst by 3.9 eV. Sorted afterwards, those with a face that is said to be made neutral by a partly filled plane, or with a warning of a field, did no better than predicting no change, and those with a gap of over 6 eV were about 1.2 eV off. The work and the dipole are unchecked. About a fifth of the library was added after this comparison: most of its magnets, ordered alloys and semimetals, every crystal of over 24 atoms, and those with Pr, Nd or a noble gas.", "properties": {"valence offset": {"bar": "missed, with a mean error in a change of 0.92 eV, against a bar of 0.35 and 1.76 for predicting no change", "least_change_taken_as_resolved": "0.95 eV"}, "conduction offset": {"bar": "missed, with a mean error in a change of 0.70 eV, against a bar of 0.35 and 1.42 for predicting no change", "least_change_taken_as_resolved": "0.95 eV"}}}, "known_limit": "Our DFT code often warns that a k-mesh, which is shifted off Γ, lacks the crystal's symmetry. For 107 bulk crystals with that warning, the HSE06 gaps were within 0.1 eV of VASP's. Its effect on the slabs is untested.", "warnings": ["Nothing tests how far the two crystals would react in time, or whether this interface could be grown. Other faces, endings or oxygen contents can give very different values."], "caution": "Some of these results are doubtful; see the notes after them.", "substrate": {"formula": "ZnSb", "space_group": "Pbca", "lattice_lengths_A": [6.194, 7.691, 8.097], "face": "(010)", "cells_in_the_ending": 1, "outer_planes_before_relaxing": "Zn₂Sb₂, Zn₂Sb₂ at 1.5 Å", "on_the_relaxed_bare_face": "each element's outermost atom lies at a depth of 0.0 Å for Sb and 0.9 Å for Zn", "hse06_gap_eV": 0.57, "r2scan_rvv10_gap_without_spin_orbit_coupling_eV": 0.43, "spin_orbit_coupling_included": true, "bare_ionisation_energy_eV": 4.56, "bare_electron_affinity_eV": 3.99}, "film": {"formula": "NbFeSb", "space_group": "F-43m", "lattice_lengths_A": [5.91, 5.91, 5.91], "face": "(110)", "cells_in_the_ending": 1, "outer_planes_before_relaxing": "NbFeSb, NbFeSb at 2.1 Å", "on_the_relaxed_bare_face": "each element's outermost atom lies at a depth of 0.0 Å for Sb, 0.3 Å for Nb and 0.3 Å for Fe", "note": "The lattice lengths are the unstrained crystal's, and the bare levels the strained film's.", "hse06_gap_eV": 1.26, "r2scan_rvv10_gap_without_spin_orbit_coupling_eV": 0.75, "spin_orbit_coupling_included": true, "bare_ionisation_energy_eV": 4.76, "bare_electron_affinity_eV": 3.51}, "fit": "2 cells of NbFeSb(110) on 1 of ZnSb(010), with [001] along [100], in 50.2 Å² and 114 atoms; the film is strained by +4.8% and −3.1% in the plane and +0.3% along its normal", "values": {"valence_offset_eV": -0.4, "conduction_offset_eV": 0.28, "work_of_separation_J_per_m2": 2.02, "shortest_distance_across_A": 2.38, "interface_dipole_eV": -0.21, "alignment": "straddling (type I), with the lower conduction edge in ZnSb and the higher valence edge in ZnSb"}, "standard_errors": {}, "definitions": {"valence_offset_eV": "The film's valence edge less the substrate's.", "conduction_offset_eV": "The film's conduction edge less the substrate's.", "work_of_separation_J_per_m2": "The energy to part the interface into two relaxed slabs, with the film still strained.", "shortest_distance_across_A": "The shortest distance between an atom of the substrate and one of the film.", "interface_dipole_eV": "How far joining raises the film's levels against the substrate's, from where a common vacuum level puts them."}, "search": ["the learned potential PET-MAD, with D3's dispersion, relaxed 32 placings, and has a work of separation of 1.98 J/m² for this one", "ZnSb ends, before relaxing and in one cell of its face, in Zn₂Sb₂, Zn₂Sb₂ at 1.5 Å", "NbFeSb ends, before relaxing and in one cell of its face, in NbFeSb, NbFeSb at 2.1 Å"], "other_endings": [], "bonding": "shortest distance across 2.38 Å (Fe–Zn, the film's atom first); contacts within 1.17 times their covalent radii and 0.7 Å of both atoms' shortest: Fe–Zn 2.0 per nm² at 2.38 Å, Fe–Sb 2.0 per nm² at 2.51 Å, Sb–Zn 2.0 per nm² at 2.57 Å, Nb–Sb 2.0 per nm² at 2.90 Å, Nb–Zn 4.0 per nm² at 2.92–2.94 Å, Sb–Sb 2.0 per nm² at 3.16 Å", "structure": {"cell_A": [[6.194, 0.0, 0.0], [0.0, 8.097, 0.0], [0.0, 0.0, 57.6]], "symbols": "Zn Zn Sb Sb Sb Sb Zn Zn Zn Zn Sb Sb Sb Sb Zn Zn Zn Zn Sb Sb Sb Sb Zn Zn Zn Zn Sb Sb Sb Sb Zn Zn Zn Zn Sb Sb Sb Sb Zn Zn Zn Zn Sb Sb Sb Sb Zn Zn Nb Fe Sb Nb Fe Sb Nb Fe Sb Nb Fe Sb Nb Fe Sb Nb Fe Sb Nb Fe Sb Nb Fe Sb Nb Fe Sb Nb Fe Sb Nb Fe Sb Nb Fe Sb Nb Fe Sb Nb Fe Sb Nb Fe Sb Nb Fe Sb Nb Fe Sb Nb Fe Sb Nb Fe Sb Nb Fe Sb Nb Fe Sb Nb Fe Sb", "substrate_atoms": 48, "positions_from_the_learned_potential_A": [[2.54, 7.17, 7.6], [5.64, 4.98, 7.6], [0.86, 0.86, 6.64], [3.95, 3.2, 6.64], [5.23, 7.44, 8.21], [2.13, 4.7, 8.21], [3.18, 1.38, 8.39], [0.09, 2.67, 8.39], [0.2, 7.08, 10.58], [3.3, 5.07, 10.58], [2.18, 0.89, 10.79], [5.28, 3.17, 10.8], [3.98, 7.21, 12.04], [0.88, 4.93, 12.04], [5.95, 1.02, 12.21], [2.86, 3.02, 12.21], [2.86, 7.07, 14.44], [5.95, 5.07, 14.44], [0.88, 0.89, 14.61], [3.98, 3.16, 14.61], [5.31, 7.21, 15.89], [2.22, 4.93, 15.89], [3.34, 1.02, 16.06], [0.24, 3.02, 16.06], [0.24, 7.07, 18.29], [3.34, 5.07, 18.29], [2.22, 0.89, 18.45], [5.31, 3.16, 18.45], [3.98, 7.21, 19.73], [0.88, 4.93, 19.73], [5.95, 1.02, 19.9], [2.86, 3.02, 19.9], [2.86, 7.07, 22.13], [5.95, 5.07, 22.13], [0.88, 0.89, 22.3], [3.98, 3.16, 22.3], [5.28, 7.22, 23.53], [2.18, 4.92, 23.54], [3.31, 1.03, 23.73], [0.22, 3.01, 23.75], [0.22, 7.15, 25.89], [3.23, 5.04, 25.92], [2.19, 0.88, 26.12], [5.3, 3.17, 26.25], [4.03, 7.16, 27.29], [0.85, 5.04, 27.4], [6.05, 1.02, 27.71], [2.91, 3.04, 27.4], [5.37, 7.14, 50.71], [0.63, 1.06, 50.59], [2.28, 7.14, 50.96], [2.19, 1.06, 48.76], [3.77, 7.14, 48.71], [5.3, 1.06, 48.64], [5.27, 7.14, 46.57], [0.62, 1.06, 46.55], [2.2, 7.14, 46.63], [2.16, 1.06, 44.5], [3.71, 7.14, 44.5], [5.28, 1.06, 44.5], [5.26, 7.13, 42.41], [0.61, 1.06, 42.41], [2.18, 7.14, 42.41], [2.16, 1.06, 40.31], [3.71, 7.14, 40.31], [5.28, 1.06, 40.31], [5.26, 7.13, 38.21], [0.61, 1.06, 38.21], [2.18, 7.14, 38.21], [2.16, 1.06, 36.12], [3.71, 7.14, 36.12], [5.28, 1.06, 36.12], [5.27, 7.13, 34.02], [0.62, 1.06, 34.06], [2.2, 7.13, 34.02], [2.19, 1.06, 31.97], [3.74, 7.13, 31.91], [5.27, 1.08, 31.94], [5.35, 7.15, 29.82], [0.57, 1.09, 30.0], [2.15, 7.18, 29.85], [5.37, 3.09, 50.71], [0.63, 5.11, 50.59], [2.28, 3.09, 50.96], [2.19, 5.11, 48.76], [3.77, 3.09, 48.71], [5.3, 5.11, 48.64], [5.27, 3.09, 46.57], [0.62, 5.11, 46.55], [2.2, 3.09, 46.63], [2.16, 5.11, 44.5], [3.71, 3.09, 44.5], [5.28, 5.11, 44.5], [5.26, 3.09, 42.41], [0.61, 5.11, 42.41], [2.18, 3.09, 42.41], [2.16, 5.11, 40.31], [3.71, 3.09, 40.31], [5.28, 5.11, 40.31], [5.26, 3.09, 38.21], [0.61, 5.11, 38.21], [2.18, 3.09, 38.21], [2.16, 5.11, 36.12], [3.71, 3.09, 36.12], [5.28, 5.11, 36.12], [5.27, 3.09, 34.03], [0.62, 5.11, 34.04], [2.19, 3.09, 34.02], [2.2, 5.12, 31.92], [3.74, 3.1, 31.94], [5.3, 5.09, 31.91], [5.39, 3.09, 29.71], [0.63, 5.11, 29.9], [2.23, 3.04, 29.87]], "relaxed_positions_A": [[2.54, 7.17, 7.6], [5.64, 4.98, 7.6], [0.86, 0.86, 6.64], [3.95, 3.2, 6.64], [5.23, 7.44, 8.21], [2.13, 4.7, 8.21], [3.18, 1.38, 8.39], [0.09, 2.67, 8.39], [0.2, 7.08, 10.58], [3.3, 5.07, 10.58], [2.18, 0.89, 10.79], [5.28, 3.17, 10.8], [3.98, 7.21, 12.04], [0.88, 4.93, 12.04], [5.95, 1.02, 12.21], [2.86, 3.02, 12.21], [2.86, 7.07, 14.44], [5.95, 5.07, 14.44], [0.88, 0.89, 14.61], [3.98, 3.16, 14.61], [5.31, 7.21, 15.89], [2.22, 4.93, 15.89], [3.34, 1.02, 16.06], [0.24, 3.02, 16.06], [0.24, 7.07, 18.29], [3.34, 5.07, 18.29], [2.22, 0.89, 18.45], [5.31, 3.16, 18.45], [3.98, 7.21, 19.73], [0.88, 4.93, 19.73], [5.95, 1.02, 19.9], [2.86, 3.02, 19.9], [2.86, 7.07, 22.13], [5.95, 5.07, 22.13], [0.88, 0.89, 22.3], [3.98, 3.16, 22.3], [5.3, 7.22, 23.54], [2.2, 4.93, 23.57], [3.32, 1.02, 23.75], [0.23, 3.02, 23.74], [0.21, 7.14, 25.93], [3.21, 4.97, 26.0], [2.18, 0.86, 26.13], [5.31, 3.15, 26.19], [3.99, 7.14, 27.31], [0.83, 5.02, 27.42], [5.96, 1.06, 27.79], [2.97, 2.96, 27.47], [5.42, 7.16, 50.73], [0.68, 1.08, 50.61], [2.33, 7.16, 50.99], [2.25, 1.08, 48.79], [3.82, 7.16, 48.74], [5.35, 1.08, 48.66], [5.33, 7.16, 46.59], [0.68, 1.08, 46.58], [2.26, 7.16, 46.65], [2.21, 1.08, 44.52], [3.76, 7.16, 44.52], [5.33, 1.08, 44.53], [5.31, 7.15, 42.43], [0.66, 1.08, 42.43], [2.24, 7.16, 42.43], [2.21, 1.08, 40.33], [3.76, 7.16, 40.33], [5.33, 1.08, 40.33], [5.31, 7.15, 38.24], [0.66, 1.08, 38.24], [2.24, 7.16, 38.24], [2.21, 1.08, 36.14], [3.76, 7.16, 36.14], [5.33, 1.08, 36.14], [5.32, 7.15, 34.05], [0.66, 1.08, 34.06], [2.24, 7.15, 34.05], [2.23, 1.08, 31.98], [3.76, 7.15, 31.9], [5.29, 1.1, 31.98], [5.37, 7.16, 29.86], [0.6, 1.08, 30.02], [2.15, 7.18, 29.88], [5.42, 3.11, 50.73], [0.68, 5.13, 50.61], [2.33, 3.11, 50.99], [2.25, 5.13, 48.79], [3.82, 3.11, 48.74], [5.35, 5.13, 48.66], [5.33, 3.11, 46.59], [0.68, 5.13, 46.58], [2.26, 3.11, 46.65], [2.21, 5.13, 44.52], [3.76, 3.11, 44.52], [5.33, 5.13, 44.53], [5.31, 3.11, 42.43], [0.66, 5.13, 42.43], [2.24, 3.11, 42.43], [2.21, 5.13, 40.33], [3.76, 3.11, 40.33], [5.33, 5.13, 40.33], [5.31, 3.11, 38.24], [0.66, 5.13, 38.24], [2.24, 3.11, 38.24], [2.21, 5.13, 36.14], [3.76, 3.11, 36.14], [5.33, 5.13, 36.14], [5.32, 3.11, 34.06], [0.65, 5.13, 34.05], [2.24, 3.11, 34.05], [2.24, 5.14, 31.94], [3.77, 3.12, 31.94], [5.32, 5.12, 31.95], [5.37, 3.11, 29.78], [0.61, 5.13, 29.92], [2.21, 3.08, 29.92]], "largest_force_eV_per_A": 0.033}, "notes_on_the_results": {"warnings": ["The slab of NbFeSb carries a field, by which its levels are put 0.14 eV lower at the interface than in its middle. The values are less sure for that.", "Alone, the slab of NbFeSb has states deep in its gap, as a face that isn't fully reconstructed does. Its bare levels, the dipole and the work may therefore be far from a real surface's, and so may the line-up where the crystals hardly bond.", "The joined cell has next to no gap in r²SCAN, so the offsets depend on how the states there are filled.", "The comparison with measurements had no search of the whole zone, and took every spin–orbit shift from r²SCAN, so it doesn't test how the edges of ZnSb are found here."]}, "run_times": ["structure search with the learned potential PET-MAD and D3 (114 atoms): 237 s on 16 vCPUs (AMD EPYC).", "r²SCAN+rVV10 potentials and edges of a bulk crystal in our DFT code, 2 runs (3 to 16 atoms): 3 to 7 s each on 16 vCPUs (AMD EPYC).", "HSE06 band edges of a bulk crystal in our DFT code, 2 runs (3 to 16 atoms): 11 to 23 s each on 16 vCPUs (AMD EPYC).", "r²SCAN+rVV10 relaxation of a slab in our DFT code, 3 runs (48 to 114 atoms): 58 to 522 s each on 16 vCPUs (Intel Xeon).", "r²SCAN+rVV10 single point of a slab in our DFT code, 3 runs (48 to 114 atoms): 51 to 360 s each on 16 vCPUs (AMD EPYC, Intel Xeon).", "HSE06 band edges of ZnSb, at listed points and over the zone, in our DFT code (16 atoms): 21 s on 16 vCPUs (AMD EPYC).", "HSE06 band edges of NbFeSb, at listed points and over the zone, in our DFT code (3 atoms): 15 s on 16 vCPUs (AMD EPYC)."]}